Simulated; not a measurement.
{"formula": "RbBa4P3O", "space_group": "I4/mcm", "property": "effective masses", "method": {"name": "r²SCAN+rVV10 without spin–orbit coupling or phonons, as the bare bands' conductivity masses, averaged over each edge's carriers at 300 K", "program": "The DFT code and BoltzTraP2 26.3.1", "known_error": "In our tests against HSE06 with spin–orbit coupling, r²SCAN's mean masses were 8% off for the electrons of 12 semiconductors and 13% off for the holes of nine, which were mostly too light."}, "notes": ["A carrier's mass is the harmonic mean over directions.", "The distance to the next band is the least at one k-point, among the states within 0.1 eV of the edge.", "Coordinates of k are in the reciprocal axes of the conventional cell.", "The remaining notes are on the crystal's structure and ground state.", "The gap in r²SCAN+rVV10 is typically 20 to 30% too narrow, by our tests."], "structure": {"cell": {"a": 8.273, "c": 15.592}, "sites": [["Rb", "4c", 0, 0, 0], ["Ba", "16l", 0.1683, 0.6683, 0.1495], ["P", "4a", 0, 0, 0.25], ["P", "8h", 0.4029, 0.9029, 0], ["O", "4b", 0, 0.5, 0.25]], "relaxed_in": "r²SCAN+rVV10", "starting_structure": "a guess, made by putting other elements into another crystal's structure, and relaxing or resizing it with learned potentials"}, "values": {"electron_mass_mₑ": 1.1, "electron_masses_by_direction_mₑ": {"in the ab plane": 0.84, "along c": 3.9}, "electron_density_of_states_mass_mₑ": 4.7, "effective_density_of_conduction_states_at_300_K_per_cm3": 2.6e+20, "conduction_bottom_at": "near k = (0.2, 0.2, 1)", "distance_to_the_next_conduction_band_eV": 0.0, "hole_mass_mₑ": 0.78, "hole_masses_by_direction_mₑ": {"in the ab plane": 0.6, "along c": 1.9}, "hole_density_of_states_mass_mₑ": 1.3, "effective_density_of_valence_states_at_300_K_per_cm3": 3.6e+19, "valence_top_at": "zone-boundary point k = (0.5, 0.5, 0)", "distance_to_the_next_valence_band_eV": 0.0}, "ground_state": {"method": "r²SCAN+rVV10", "program": "dft", "energy_above_hull_meV_per_atom": 0, "magnetic_order": "none"}, "run_times": {"this_property": ["r²SCAN+rVV10 single point with band energies, 6 runs (18 atoms, 16 k-points): from 6 s (bands at 18 k-points) to 60 s (bands at 320 k-points) on 16 vCPUs (AMD EPYC), summing to 2.7 min.", "BoltzTraP2, band interpolation and Boltzmann transport (18 atoms, 6 bands, 559 irreducible k-points): 10 s on 4 vCPUs (AMD EPYC).", "Together these used 43 vCPU-minutes."]}}